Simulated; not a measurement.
{"what": "One Ar atom of 25 eV hits bare monoclinic HfO₂(-111), along the normal, as an ion from a plasma would", "aimed_at": "point 1 of an evenly scattered sequence", "series": "Other records change one of the energy, the projectile, the angle, the aim and the surface.", "method": "Born–Oppenheimer dynamics on r²SCAN forces from plane-wave PAW DFT in VASP, at a cutoff of 400 eV, with the PAW files O_GW_new, Hf_sv_GW and Ar_GW, the Γ point, Gaussian smearing of 0.08 eV and no dipole correction. Our script moved the atoms by velocity Verlet, with a varying time step. The slab was relaxed in r²SCAN, to forces of 0.03 eV/Å, and starts at rest, with no thermal or zero-point motion. The Ar arrives as a neutral atom with 25 eV far from the surface, and stands for an ion that has been neutralised on its way in. The atoms at the slab's back are on weak springs, with friction and a mass of at least 16 daltons, so that they take up the shock as a deep solid would. Atoms over 4.6 Å to the side of the first contact have a weaker friction, which takes up what would have spread sideways, unless the projectile has touched them or they're off their sites. Spin-polarised states are tried as atoms come loose. They're also tried every 70 steps while a bond is broken. If a trial's state is lower, and the atom or group that gains the moment is loose, that gets the difference back as motion, having been pulled back by too high a state. Otherwise the difference is lost. Whatever comes clear of the slab is taken out of the cell, and its energy is corrected for the rest of its way by calculating it and the slab apart. The run ends 60 fs after the last atom had 1 eV or was on its way out, or at a limit of time or steps. It goes on for up to 510 fs after the hardest collision while a halogen, or a projectile heavier than He, is driven in and most of the energy is potential, since it may then rebound. If a bond has changed, an atom other than H is over 2 Å from its place, or the slab has gained or lost an atom, it's then relaxed with its back held, which is a sudden quench.", "surface": "The slab was cut from the bulk crystal, with 3 trilayers, of which the lowest is held. Its back is bare and relaxed. For this impact it was thickened by 3.2 Å of its crystal. The cell is Hf₄₈O₉₆, over 131 Å², and 12.0 Å thick. Here only 27 atoms count as its back, and the rest are free.", "known_errors": "This is one trajectory, and no yield or mean. The first collision changes smoothly with the aim and the energy, but what leaves and what damage stays can change wholly with a shift of a few tenths of an Å, as a real surface's vibrations would bring. The surface is undamaged, where one under a plasma is soon disordered. The electrons stay in their ground state, so an ion's neutralisation energy and any heating of the electrons are left out. Along the part of its path that lies no more than 1 Å outside the slab, Lindhard and Scharff's formula puts the projectile's loss to them at 1.4 eV (6% of its energy), which is only a rough guide for so slow an atom, and ignores the slab's gap, which should lessen it. The usual cells' sizes and frictions were tested with the learned potential NEP89 and a ZBL repulsion, on 780 impacts of Ar at 25 to 75 eV on 13 surfaces, against cells of about 800 to 1,500 atoms, which for the amorphous ones were wider but no deeper. The projectile's fate was the same in 97%, and the energy that it kept differed by a mean 0.4% of the impact's. Where either cell lost an atom off its top, both lost as many in about 70%. The counts of broken bonds differed by 28% of their mean. This sort of impact hasn't been checked against measurements.", "depths": "Depths count down from the host's top, which is the highest atom of its own elements in the slab at rest, outside any loose molecule, and are negative above that. Bonds are judged by distance.", "first_atoms_near_the_line_of_flight_in_r²SCAN": [{"atom": "O", "depth_Å": 1.17, "off_the_line_by_Å": 0.8, "bonded_to": "3 Hf", "its_shortest_bond_Å": 2.07, "Bader_charge_e": -1.32}, {"atom": "Hf", "depth_Å": 1.18, "off_the_line_by_Å": 1.59, "bonded_to": "6 O", "its_shortest_bond_Å": 2.0, "Bader_charge_e": 2.62}, {"atom": "O", "depth_Å": 3.14, "off_the_line_by_Å": 1.78, "bonded_to": "3 Hf", "its_shortest_bond_Å": 2.0, "Bader_charge_e": -1.28}, {"atom": "O", "depth_Å": 5.07, "off_the_line_by_Å": 0.73, "bonded_to": "4 Hf", "its_shortest_bond_Å": 2.14, "Bader_charge_e": -1.36}], "outcome_in_r²SCAN": "The Ar is reflected, and keeps 3.43 eV (13.7% of its energy). Nothing else leaves within 272 fs. Once relaxed, atoms of the slab that have moved by over 1 Å: 2 O (the deepest began 1.2 Å beneath the host's top). The furthest move is 1.46 Å. Bonds between its remaining atoms that are broken: 2 Hf–O. New ones: 1 Hf–O (2.41 Å).", "the_trajectory_in_r²SCAN": {"fs": 272, "steps": 113, "the_projectile's_greatest_depth_Å": 0.56, "its_closest_approaches_Å": {"Hf": 1.83, "O": 1.72}, "what_came_clear": [{"what": "Ar", "through": "the top", "clear_after_fs": 179, "kinetic_energy_far_away_eV": 3.43, "degrees_from_the_normal": 23, "turned_by_degrees": 157, "cost_of_the_rest_of_its_way_when_taken_out_eV": 0.02}], "greatest_kinetic_energy_of_one_of_the_slab's_atoms_eV": {"O": {"in_the_trajectory": 7.31, "from_a_head-on_collision_of_two_free_atoms": 20.42}, "Hf": {"in_the_trajectory": 3.33, "from_a_head-on_collision_of_two_free_atoms": 14.94}}, "where_the_energy_is_at_the_end_eV": {"the_motion_of_all_that_left": 3.43, "the_motion_of_all_that_stayed": 7.86, "potential_energy": 9.03, "taken_up_by_friction": 4.89, "lost_by_the_total's_error": -0.21}, "some_steps": {"columns": ["fs", "the projectile's depth, Å", "its kinetic energy, eV", "its nearest atom, Å", "the slab's kinetic energy, eV", "the potential energy, eV"], "rows": [[1.2, -2.92, 25.03, "O 3.72", 0.0, -0.03], [7.1, -2.27, 25.05, "O 3.23", 0.0, -0.05], [13.0, -1.62, 24.89, "O 2.81", 0.0, 0.11], [19.0, -0.97, 23.6, "O 2.30", 0.03, 1.37], [25.3, -0.33, 17.29, "O 1.81", 0.88, 6.84], [33.5, 0.24, 4.77, "Hf 1.84", 7.2, 13.07], [36.4, 0.35, 3.02, "Hf 1.84", 8.89, 13.14], [52.4, 0.56, 1.93, "O 2.07", 8.17, 14.97], [101.0, -0.4, 3.04, "O 2.64", 7.48, 14.23], [131.0, -1.52, 3.52, "O 3.51", 7.04, 13.71], [146.0, -2.09, 3.49, "Hf 3.97", 8.81, 11.65], [176.0, -3.22, 3.45, "O 4.17", 9.3, 10.58], [218.0, null, null, null, 9.2, 9.45], [260.0, null, null, null, 8.52, 8.72]]}}, "the_hardest_collision": {"about": "The step with the greatest force on the projectile, before anything had left. Its potential energy counts from the slab at rest and the projectile far away, and is a single point in each method on r²SCAN's structures.", "fs": 33.5, "depth_Å": 0.24, "nearest_atom": "Hf", "distance_Å": 1.84, "r²SCAN_force_eV_per_Å": 27.5, "the_projectile's_kinetic_energy_eV": 4.77, "potential_energy_eV": {"r²SCAN": 13.07, "r²SCAN+rVV10": 12.83, "PBEsol": 12.22, "RPBE": 13.9}, "the_methods'_spread": "1.68 eV, which is 7% of the impact's energy"}, "afterwards": {"about": "The slab was relaxed in r²SCAN to forces of 0.07 eV/Å, which can leave a few tenths of an eV of strain. The lasting energy is that of this slab, and of each atom or group that was taken out, relaxed and at rest, over the untouched slab's and the free projectile's. The other methods' are single points on r²SCAN's structures.", "lasting_energy_eV (negative is downhill)": {"r²SCAN": 1.04, "r²SCAN+rVV10": 0.96, "PBEsol": 0.95, "RPBE": 1.14}, "methods_on_its_sign": "they agree", "starting_places_with_no_like_atom_within_1_Å": "2 O", "the_furthest_moves_of_over_1_Å": ["O from 0.72 -0.34 -1.17 to 0.32 0.38 -2.37", "O from -0.06 -2.66 -0.96 to 0.38 -1.67 -0.54"]}, "starting_structure": {"about": "36 atoms at and beneath the first contact, relaxed in r²SCAN. All places are in Cartesian Å, with x and y from the aim, and z from the host's top. The line of flight crosses x = y = 0 at z = 2.00.", "cell": [[11.87, 0.0, 0.0], [-4.945, 11.033, 0.0], [0.0, 0.0, 26.0]], "r²SCAN_gap_on_these_k-points_eV": 4.42, "atoms": ["O 0.83 2.14 0.00", "O 0.17 -5.21 0.00", "O -2.49 -2.45 -0.44", "O 3.78 1.22 -0.44", "O -1.83 4.90 -0.44", "O -1.90 1.15 -0.56", "O 3.71 -2.53 -0.56", "Hf -0.69 3.01 -0.90", "Hf -1.35 -4.34 -0.90", "Hf 4.92 -0.66 -0.90", "O -0.06 -2.66 -0.96", "O 0.60 4.69 -0.96", "O 0.72 -0.34 -1.17", "Hf -1.30 -0.92 -1.18", "Hf 1.92 1.33 -1.43", "Hf -4.34 -2.35 -1.43", "Hf 1.85 -2.13 -1.48", "Hf -3.76 1.55 -1.48", "O -3.33 -0.46 -1.97", "O 2.93 3.22 -1.97", "O 2.27 -4.14 -1.97", "O 3.08 -0.56 -2.18", "O -2.53 3.12 -2.18", "O 0.24 2.26 -2.50", "O -1.24 -1.28 -3.14", "O 1.46 -2.20 -3.54", "O -4.14 1.48 -3.54", "O 2.26 1.37 -3.76", "Hf -2.99 -0.39 -4.08", "O -1.72 1.22 -4.22", "Hf 2.77 -0.61 -4.30", "Hf 0.22 1.81 -4.49", "O -0.90 3.64 -4.62", "Hf -0.30 -2.14 -4.77", "O 0.70 -0.19 -5.07", "O -1.97 -1.20 -5.65"]}, "run_times": ["r²SCAN relaxation in VASP (144 atoms): 2,528 s on 32 vCPUs (Intel Xeon).", "single points of a free atom or molecule in VASP, in several spin states (r²SCAN) (1 atoms): 32 s on 16 vCPUs (AMD EPYC).", "a leg of a r²SCAN trajectory in VASP, 2 runs (145 atoms): 6,809 to 7,355 s each on 32 vCPUs (AMD EPYC, Intel Xeon).", "single points in VASP (r²SCAN, r²SCAN+rVV10, PBEsol, RPBE), 3 runs (144 to 145 atoms): 443 to 798 s each on 32 vCPUs (AMD EPYC, Intel Xeon).", "single points of a free atom or molecule in VASP, in several spin states (r²SCAN, r²SCAN+rVV10, PBEsol, RPBE) (1 atoms): 54 s on 16 vCPUs (AMD EPYC).", "r²SCAN relaxation in VASP, after an impact (144 atoms): 2,652 s on 32 vCPUs (Intel Xeon).", "r²SCAN single point in VASP, with Bader's charges by critic2 (144 atoms): 340 s on 32 vCPUs (Intel Xeon)."]}